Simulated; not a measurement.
{"formula": "La2MnNi9", "space_group": "P4/mmm", "property": "plasma frequency and Fermi velocity", "method": {"name": "r²SCAN", "program": "The DFT code and BoltzTraP2 26.3.1", "known_error": "In our tests on 28 metals, its plasma frequencies missed the measured ones by 13% in the median and were mostly too high, most of all in the magnets Fe and FeSn, at 1.7 and 2.6 times the measured."}, "notes": ["BoltzTraP2 interpolated the bands from 315 irreducible k-points. The sums over the Fermi surface are at 300 K, without spin–orbit coupling. The plasma frequency is Drude's, unscreened. All electrons are taken to have one mean free path λ, which isn't calculated. Correlations that make electrons heavier are left out.", "These are the figures of the magnetic order that is given, and can change much with that order.", "The remaining notes are on the crystal's structure and ground state.", "r²SCAN can give a metal moments that are too large, or that the real one lacks, and can choose the wrong order."], "caution": "The crystal's structure or ground state is in some doubt; see the notes after the results.", "structure": {"cell": {"a": 3.844, "c": 11.237}, "sites": [["La", "2g", 0, 0, 0.3224], ["Mn", "1a", 0, 0, 0], ["Ni", "1c", 0.5, 0.5, 0], ["Ni", "2e", 0, 0.5, 0.5], ["Ni", "2h", 0.5, 0.5, 0.3216], ["Ni", "4i", 0, 0.5, 0.1391]], "relaxed_in": "r²SCAN", "starting_structure": "a guess, made by putting other elements into a known structure and scaling its cell"}, "values": {"plasma_frequency_eV": 3.21, "rms_fermi_velocity_1e5_m_per_s": 2.9, "resistivity_times_mean_free_path_1e-16_ohm_m2": 16.6, "lowest_plasma_frequency_eV": 2.36, "highest_plasma_frequency_eV": 3.56, "resistivity_times_mean_free_path_along_best_axis_1e-16_ohm_m2": 13.5, "resistivity_times_mean_free_path_along_worst_axis_1e-16_ohm_m2": 30.8, "spin_polarisation_of_current_percent": 8}, "ground_state": {"method": "r²SCAN", "program": "dft", "energy_above_hull_meV_per_atom": 251, "magnetic_order": "ferromagnetic", "kind_of_order_is_decided_in_this_method": false}, "notes_on_the_results": {"notes": ["The plasma frequency is 3.56 eV in the ab plane and 2.36 along c, with a root mean square of 3.21.", "The resistivity times λ is 13.5 × 10⁻¹⁶ Ω m² in the ab plane and 30.8 along c, with a harmonic mean of 16.6.", "The mean plasma frequency is 2.36 eV for the majority spin and 2.17 eV for the minority spin, which add in squares. In these sums the two spins have 0.15 and 0.50 states per eV and atom, with root-mean-square velocities of 4.48 and 2.23 × 10⁵ m/s. With one relaxation time, the current's spin polarisation is 8%, in favour of the majority spin.", "The remaining notes are on the crystal's structure and ground state.", "Another structure of this formula, one built by analogy with a form of La₂Ni₉Al, in space group Cmmm, lies 238 meV per atom below the crystal.", "The magnetic order is undecided, since the lowest states are too close to rank with confidence."]}, "run_times": {"this_property": ["r²SCAN single point with band energies, 5 runs (12 atoms, 648 k-points, spin-polarised): from 35 s to 67 s (both of those: bands at 320 k-points) on 16 vCPUs, summing to 4.0 min.", "BoltzTraP2, band interpolation and Boltzmann transport, 3 runs (12 atoms, 17 bands): from 8 s (56 irreducible k-points) to 9 s (315 irreducible k-points) on 4 vCPUs (AMD EPYC), summing to 25 s.", "Together these used 66 vCPU-minutes."]}}